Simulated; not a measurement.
{"formula": "MnInCr4S8", "space_group": "F-43m", "property": "plasma frequency and Fermi velocity", "method": {"name": "r²SCAN", "program": "The DFT code and BoltzTraP2 26.3.1", "known_error": "In our tests on 28 metals, its plasma frequencies missed the measured ones by 13% in the median and were mostly too high, most of all in the magnets Fe and FeSn, at 1.7 and 2.6 times the measured."}, "notes": ["BoltzTraP2 interpolated the bands from 35 irreducible k-points. The sums over the Fermi surface are at 300 K, without spin–orbit coupling. The plasma frequency is Drude's, unscreened. All electrons are taken to have one mean free path λ, which isn't calculated. Correlations that make electrons heavier are left out.", "These are the figures of the magnetic order that is given, and can change much with that order.", "The remaining notes are on the crystal's structure and ground state.", "Without a U, r²SCAN can turn an insulating sulfide or selenide with moments into a metal, as r²SCAN did GaV₄S₈ in our tests, though most such metals had no gap in HSE06 either.", "r²SCAN can give a metal moments that are too large, or that the real one lacks, and can choose the wrong order."], "structure": {"cell": {"a": 10.21}, "sites": [["Mn", "4a", 0, 0, 0], ["In", "4c", 0.25, 0.25, 0.25], ["Cr", "16e", 0.6283, 0.6283, 0.6283], ["S", "16e", 0.3897, 0.3897, 0.3897], ["S", "16e", 0.8645, 0.8645, 0.8645]], "relaxed_in": "r²SCAN", "starting_structure": "a guess, made by putting other elements into another crystal's structure, and relaxing or resizing it with learned potentials"}, "values": {"plasma_frequency_eV": 2.02, "rms_fermi_velocity_1e5_m_per_s": 2.95, "resistivity_times_mean_free_path_1e-16_ohm_m2": 36.9, "spin_polarisation_of_current_percent": 53}, "ground_state": {"method": "r²SCAN", "program": "dft", "energy_above_hull_meV_per_atom": 11, "magnetic_order": "ferrimagnetic"}, "notes_on_the_results": {"notes": ["The mean plasma frequency is 1.77 eV for the majority spin and 0.97 eV for the minority spin, which add in squares. In these sums the two spins have 0.31 and 0.03 states per eV and atom, with root-mean-square velocities of 2.69 and 5.19 × 10⁵ m/s. With one relaxation time, the current's spin polarisation is 53%, in favour of the majority spin.", "The remaining notes are on the crystal's structure and ground state.", "The ground state's Fermi level lies about 0.8 eV above a gap of about 0.7 eV, with 1 electron between them for every 14 atoms."]}, "run_times": {"this_property": ["r²SCAN single point with band energies, 3 runs (14 atoms, 7×7×7 k-mesh, spin-polarised): from 17 s (bands at 20 k-points) to 91 s (bands at 320 k-points) on 16 vCPUs (AMD EPYC), summing to 2.1 min.", "BoltzTraP2, band interpolation and Boltzmann transport, 2 runs (14 atoms, 8 bands): 3 s (20 irreducible k-points) and 3 s (35 irreducible k-points) on 4 vCPUs (AMD EPYC).", "Together these used 34 vCPU-minutes."]}}